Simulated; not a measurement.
{"series": "Thermal ALD from [RhCl(CO)2]2 and NH3", "what_changes": "the film or its face", "about": "These values are gathered from the members' own records, and the series may have further members that aren't given here. A pair of members is compared in the methods that have both. The methods disagree on it if two put it in opposite orders, each by more than any stated margin, and it's otherwise too close to tell if one is within that margin. Signs are counted likewise. A percentage is null where the mean size is within the margin. Agreement between methods doesn't show that they're right.", "quantities": [{"quantity": "the lowest temperature at which the film grows, limited or not, in K", "methods_and_checks": ["Our own mean-field simulations of thermal ALD on one face of the film, every 25 °C from 50 to 650 °C, with rate constants from plane-wave DFT: rev-vdW-DF2's structures and vibrations, and each functional's single points. Doses are 10 Pa of the precursor for 2 s and 100 Pa of each co-reactant for 10 s. optB88-vdW is close kin to rev-vdW-DF2, and RPBE has no dispersion, which can give a molecule a false barrier to landing. The model has only the film's own surface and buries free carbon only where a quantity says so, so it can miss the decomposition that ends a real window. It assumes that by-products never return, so that an uphill cycle can run, that a dose of Si or B limits itself, and that just one layer of a compound film can react in a cycle, and mixes freely. It also assumes that H and a co-reactant's own species don't crowd the precursor's, though in DFT's layers they do. Many windows rest on that, so a note gives rev-vdW-DF2's value with shared crowding where it differs. Each cycle has its own list of steps, whose choice can change a carbon-bearing precursor's growth hundreds of times, and decide whether there is any. A full layer can jam, since a step's products need their whole size in it, which can give a false lack of growth. Growth counts as the film's where it's near its composition, the precursor doesn't go on depositing with its residues, and no one foreign solid stays favoured, with over one atom a nm² of its foreign elements on the face, through all the doses (in unlimited growth, the precursor's) of the last cycle, or of most of the last ones where they swing. One usually is after some dose, so a real film may be impure. Growth doesn't count as self-limited where a longer dose of the precursor, or of a co-reactant with Al or Zn, was found to raise the deposit steeply, to several layers. All four functionals put every checked deposition from a halide, a carbonyl or RuO4 too far uphill, by about half of its enthalpy's mean size, so a lack of growth, or etching, may be false even where they agree. This model missed our pass mark against published processes (70% of each outcome right, and temperatures within 50 K, better than guessing their median and 75% in order). So did an earlier version, whose cases guided its changes. It ran at its own doses, on flat faces, and is fitted to no case, but wasn't built blind to any. Growth counted, self-limited or not, at any temperature that the paper tried, unless one foreign solid stayed favoured. The figures are rev-vdW-DF2's. Its new cases are too few for a pass. Of 6 processes that grew the metal, it grew it in 3, but all of those are just old cases with one more dose. In 6 that grew an oxide or a nitride, it grew no metal, but nothing else either. For 7 precursors, its temperatures of decomposition were a mean 219 K from the published ones (42% of the absolute temperature; +162 K with its sign), or 120 K (23%; +40 K) if their carbon can become graphite, against 85 K for guessing their median. Many of the published ones are only upper bounds, and one is disputed. On the old cases, which are no test of the changes, it grew the metal in 19 of the 24 that did (RPBE in 4, and rev-vdW-DF2 in 2 if every adsorbate crowds every other), and wrongly in 3 of the 11 that didn't. It was off by 78 K (16%; +58 K) in 18 lowest reported temperatures of growth, against 47 K for guessing, and by 267 K (50%; +255 K) in 8 of decomposition, or 126 K (24%; +37 K) with graphite, against 86 K. Temperatures outside 50 to 650 °C count as those ends, and without graphite 9 of the 15 precursors didn't decompose below 650 °C. Most of the processes that grew the metal burn the ligands of Ru, Rh or Ir, and none confirms the model's growth from a chloride, or of a silicide or an aluminide. The model also missed our pass mark on published processes for Co, Cu, Ni, Pt, W and four nitrides, with no silicide or aluminide among them. They were listed beforehand, but the model was then changed after runs on closely related cycles, and a few weren't calculated. In rev-vdW-DF2 it grew the metal in 13 of 15 that did (7 if every adsorbate crowds every other, and 4 in RPBE), though two of those were only a Cu precursor's own decomposition. The count stayed at 13 until more of nitrogen's steps were added, which made it 14, but that came after these results had been seen, so the gain is no test. It grew the metal in just 2 of 12 more that had been set aside as poorer tests. It grew a conducting nitride in 2 of 10 that did, and only from 450 °C. Of 28 that gave an oxide, another nitride or nothing, it wrongly grew the conductor in 11 (4 with that crowding), and nothing in 14. With O₂ or O₃ as the only co-reactant, all 12 processes of Co, Cu, Ni and W really gave oxides, but it gave the metal in 7. It was off by a mean 122 K (23% of the absolute temperature; +89 K with its sign) in 11 lowest reported temperatures of growth, most of all on the nitrides, against 79 K for guessing their median. In 11 temperatures of decomposition, many only bounds and none on Cu or Ni, it was off by 264 K (51%; +264 K), or 135 K (26%; +84 K) with graphite, against 66 K. Those figures count as 650 °C the 2 that didn't grow below that, and the 7 that didn't decompose (1 with graphite)."], "members": [{"member": "Rh(100)", "note": "With shared crowding, 473 K. Its outcome depends on steps whose tops weren't found. The precursor's carbon has no sink in the model's main runs, so any that stays shuts the face, and limits the growth by assumption. A lack of deposition by the precursor alone, or a window's upper end, is therefore no sign that it's stable. Only bare C atoms and chains become graphite, so any other fragments can jam the face, and delay that by over 100 K. RhCl3 (which is assumed to be as volatile as RhI3) leaves as fast as its vapour pressure in the model allows at 475 to 575 °C in rev-vdW-DF2; 550 to 650 °C in r²SCAN+rVV10; 525 to 650 °C in optB88-vdW. That rate is an upper bound, and the pressure can be several powers of ten off, so any etching, onset or end of growth there is unsure. Near or below the simulated amounts of N*, DFT's layers rebuild the face or react, so their saturation is unsure, and a real face may go on reacting.", "rev-vdW-DF2": 448.0, "r²SCAN+rVV10": 448.0, "optB88-vdW": 423.0, "RPBE": 448.0}, {"member": "Rh(111)", "note": "Its outcome depends on steps whose tops weren't found. The precursor's carbon has no sink in the model's main runs, so any that stays shuts the face, and limits the growth by assumption. A lack of deposition by the precursor alone, or a window's upper end, is therefore no sign that it's stable. In the other limit, if its carbon can also become graphite with no barrier, which may be too easy, the precursor alone first goes on depositing at 250 °C in rev-vdW-DF2. Only bare C atoms and chains become graphite, so any other fragments can jam the face, and delay that by over 100 K. RhCl3 (which is assumed to be as volatile as RhI3) leaves as fast as its vapour pressure in the model allows at 475 to 650 °C in rev-vdW-DF2; 550 to 650 °C in r²SCAN+rVV10; 525 to 650 °C in optB88-vdW. That rate is an upper bound, and the pressure can be several powers of ten off, so any etching, onset or end of growth there is unsure. At 250 °C in rev-vdW-DF2; 275 °C in r²SCAN+rVV10; 250 °C in optB88-vdW the face grows under a layer of RhCl3*, whose volatility is assumed and whose size is rough, so that growth may be false.", "rev-vdW-DF2": 523.0, "r²SCAN+rVV10": 548.0, "optB88-vdW": 523.0, "RPBE": 423.0}, {"member": "Rh(211)", "note": "Perhaps lower in rev-vdW-DF2 and optB88-vdW. With shared crowding, 448 K. In the model all sites are alike, and each fragment and top has the best place that was found, so on this face every site can act as the step's edge, and the terraces have no paths of their own. The precursor's carbon has no sink in the model's main runs, so any that stays shuts the face, and limits the growth by assumption. A lack of deposition by the precursor alone, or a window's upper end, is therefore no sign that it's stable. Only bare C atoms and chains become graphite, so any other fragments can jam the face, and delay that by over 100 K. RhCl3 (which is assumed to be as volatile as RhI3) leaves as fast as its vapour pressure in the model allows at 475 to 575 °C in rev-vdW-DF2; 550 to 650 °C in r²SCAN+rVV10; 525 to 650 °C in optB88-vdW. That rate is an upper bound, and the pressure can be several powers of ten off, so any etching, onset or end of growth there is unsure.", "rev-vdW-DF2": 323.0, "r²SCAN+rVV10": 348.0, "optB88-vdW": 323.0, "RPBE": 398.0}], "agreement": {"margin": 25.0, "all methods but RPBE": {"on_each_member's_sign": {"agree": 3, "disagree": 0}, "on_each_pair's_order": {"agree": 3, "disagree": 0}}, "all methods": {"on_each_member's_sign": {"agree": 3, "disagree": 0}, "on_each_pair's_order": {"agree": 1, "disagree": 0, "too_close_to_tell": 2}}, "r²SCAN+rVV10 against rev-vdW-DF2": {"on_each_member's_sign": {"agree": 3, "disagree": 0}, "on_each_pair's_order": {"agree": 3, "disagree": 0}, "mean_difference": 16.7, "mean_absolute_difference_as_percent_of_the_mean_size": 3.9, "mean_absolute_difference_in_changes_between_members_as_percent_of_their_mean_size": 12.5}, "optB88-vdW against rev-vdW-DF2": {"on_each_member's_sign": {"agree": 3, "disagree": 0}, "on_each_pair's_order": {"agree": 3, "disagree": 0}, "mean_difference": -8.33, "mean_absolute_difference_as_percent_of_the_mean_size": 1.9, "mean_absolute_difference_in_changes_between_members_as_percent_of_their_mean_size": 12.5}, "RPBE against rev-vdW-DF2": {"on_each_member's_sign": {"agree": 3, "disagree": 0}, "on_each_pair's_order": {"agree": 1, "disagree": 0, "too_close_to_tell": 2}, "mean_difference": -8.33, "mean_absolute_difference_as_percent_of_the_mean_size": 13.5, "mean_absolute_difference_in_changes_between_members_as_percent_of_their_mean_size": 87.5}}}, {"quantity": "the lowest temperature at which the precursor by itself goes on depositing its metal, or a carbide, nitride, oxide or phosphide of it, in K", "methods_and_checks": ["Our own mean-field simulations of thermal ALD on one face of the film, every 25 °C from 50 to 650 °C, with rate constants from plane-wave DFT: rev-vdW-DF2's structures and vibrations, and each functional's single points. Doses are 10 Pa of the precursor for 2 s and 100 Pa of each co-reactant for 10 s. optB88-vdW is close kin to rev-vdW-DF2, and RPBE has no dispersion, which can give a molecule a false barrier to landing. The model has only the film's own surface and buries free carbon only where a quantity says so, so it can miss the decomposition that ends a real window. It assumes that by-products never return, so that an uphill cycle can run, that a dose of Si or B limits itself, and that just one layer of a compound film can react in a cycle, and mixes freely. It also assumes that H and a co-reactant's own species don't crowd the precursor's, though in DFT's layers they do. Many windows rest on that, so a note gives rev-vdW-DF2's value with shared crowding where it differs. Each cycle has its own list of steps, whose choice can change a carbon-bearing precursor's growth hundreds of times, and decide whether there is any. A full layer can jam, since a step's products need their whole size in it, which can give a false lack of growth. Growth counts as the film's where it's near its composition, the precursor doesn't go on depositing with its residues, and no one foreign solid stays favoured, with over one atom a nm² of its foreign elements on the face, through all the doses (in unlimited growth, the precursor's) of the last cycle, or of most of the last ones where they swing. One usually is after some dose, so a real film may be impure. Growth doesn't count as self-limited where a longer dose of the precursor, or of a co-reactant with Al or Zn, was found to raise the deposit steeply, to several layers. All four functionals put every checked deposition from a halide, a carbonyl or RuO4 too far uphill, by about half of its enthalpy's mean size, so a lack of growth, or etching, may be false even where they agree. This model missed our pass mark against published processes (70% of each outcome right, and temperatures within 50 K, better than guessing their median and 75% in order). So did an earlier version, whose cases guided its changes. It ran at its own doses, on flat faces, and is fitted to no case, but wasn't built blind to any. Growth counted, self-limited or not, at any temperature that the paper tried, unless one foreign solid stayed favoured. The figures are rev-vdW-DF2's. Its new cases are too few for a pass. Of 6 processes that grew the metal, it grew it in 3, but all of those are just old cases with one more dose. In 6 that grew an oxide or a nitride, it grew no metal, but nothing else either. For 7 precursors, its temperatures of decomposition were a mean 219 K from the published ones (42% of the absolute temperature; +162 K with its sign), or 120 K (23%; +40 K) if their carbon can become graphite, against 85 K for guessing their median. Many of the published ones are only upper bounds, and one is disputed. On the old cases, which are no test of the changes, it grew the metal in 19 of the 24 that did (RPBE in 4, and rev-vdW-DF2 in 2 if every adsorbate crowds every other), and wrongly in 3 of the 11 that didn't. It was off by 78 K (16%; +58 K) in 18 lowest reported temperatures of growth, against 47 K for guessing, and by 267 K (50%; +255 K) in 8 of decomposition, or 126 K (24%; +37 K) with graphite, against 86 K. Temperatures outside 50 to 650 °C count as those ends, and without graphite 9 of the 15 precursors didn't decompose below 650 °C. Most of the processes that grew the metal burn the ligands of Ru, Rh or Ir, and none confirms the model's growth from a chloride, or of a silicide or an aluminide. The model also missed our pass mark on published processes for Co, Cu, Ni, Pt, W and four nitrides, with no silicide or aluminide among them. They were listed beforehand, but the model was then changed after runs on closely related cycles, and a few weren't calculated. In rev-vdW-DF2 it grew the metal in 13 of 15 that did (7 if every adsorbate crowds every other, and 4 in RPBE), though two of those were only a Cu precursor's own decomposition. The count stayed at 13 until more of nitrogen's steps were added, which made it 14, but that came after these results had been seen, so the gain is no test. It grew the metal in just 2 of 12 more that had been set aside as poorer tests. It grew a conducting nitride in 2 of 10 that did, and only from 450 °C. Of 28 that gave an oxide, another nitride or nothing, it wrongly grew the conductor in 11 (4 with that crowding), and nothing in 14. With O₂ or O₃ as the only co-reactant, all 12 processes of Co, Cu, Ni and W really gave oxides, but it gave the metal in 7. It was off by a mean 122 K (23% of the absolute temperature; +89 K with its sign) in 11 lowest reported temperatures of growth, most of all on the nitrides, against 79 K for guessing their median. In 11 temperatures of decomposition, many only bounds and none on Cu or Ni, it was off by 264 K (51%; +264 K), or 135 K (26%; +84 K) with graphite, against 66 K. Those figures count as 650 °C the 2 that didn't grow below that, and the 7 that didn't decompose (1 with graphite)."], "members": [{"member": "Rh(100)", "note": "Its outcome depends on steps whose tops weren't found. The precursor's carbon has no sink in the model's main runs, so any that stays shuts the face, and limits the growth by assumption. A lack of deposition by the precursor alone, or a window's upper end, is therefore no sign that it's stable. Only bare C atoms and chains become graphite, so any other fragments can jam the face, and delay that by over 100 K. RhCl3 (which is assumed to be as volatile as RhI3) leaves as fast as its vapour pressure in the model allows at 475 to 575 °C in rev-vdW-DF2; 550 to 650 °C in r²SCAN+rVV10; 525 to 650 °C in optB88-vdW. That rate is an upper bound, and the pressure can be several powers of ten off, so any etching, onset or end of growth there is unsure.", "rev-vdW-DF2": 473.0, "r²SCAN+rVV10": 548.0, "optB88-vdW": 473.0, "RPBE": 448.0}, {"member": "Rh(111)", "note": "Its outcome depends on steps whose tops weren't found. The precursor's carbon has no sink in the model's main runs, so any that stays shuts the face, and limits the growth by assumption. A lack of deposition by the precursor alone, or a window's upper end, is therefore no sign that it's stable. In the other limit, if its carbon can also become graphite with no barrier, which may be too easy, the precursor alone first goes on depositing at 250 °C in rev-vdW-DF2. Only bare C atoms and chains become graphite, so any other fragments can jam the face, and delay that by over 100 K. RhCl3 (which is assumed to be as volatile as RhI3) leaves as fast as its vapour pressure in the model allows at 475 to 650 °C in rev-vdW-DF2; 550 to 650 °C in r²SCAN+rVV10; 525 to 650 °C in optB88-vdW. That rate is an upper bound, and the pressure can be several powers of ten off, so any etching, onset or end of growth there is unsure.", "rev-vdW-DF2": 523.0, "r²SCAN+rVV10": 573.0, "optB88-vdW": 523.0, "RPBE": 423.0}, {"member": "Rh(211)", "note": "In the model all sites are alike, and each fragment and top has the best place that was found, so on this face every site can act as the step's edge, and the terraces have no paths of their own. The precursor's carbon has no sink in the model's main runs, so any that stays shuts the face, and limits the growth by assumption. A lack of deposition by the precursor alone, or a window's upper end, is therefore no sign that it's stable. Only bare C atoms and chains become graphite, so any other fragments can jam the face, and delay that by over 100 K. RhCl3 (which is assumed to be as volatile as RhI3) leaves as fast as its vapour pressure in the model allows at 475 to 575 °C in rev-vdW-DF2; 550 to 650 °C in r²SCAN+rVV10; 525 to 650 °C in optB88-vdW. That rate is an upper bound, and the pressure can be several powers of ten off, so any etching, onset or end of growth there is unsure.", "rev-vdW-DF2": 448.0, "r²SCAN+rVV10": 498.0, "optB88-vdW": 473.0, "RPBE": 423.0}], "agreement": {"margin": 25.0, "all methods but RPBE": {"on_each_member's_sign": {"agree": 3, "disagree": 0}, "on_each_pair's_order": {"agree": 1, "disagree": 0, "too_close_to_tell": 2}}, "all methods": {"on_each_member's_sign": {"agree": 3, "disagree": 0}, "on_each_pair's_order": {"agree": 0, "disagree": 0, "too_close_to_tell": 3}}, "r²SCAN+rVV10 against rev-vdW-DF2": {"on_each_member's_sign": {"agree": 3, "disagree": 0}, "on_each_pair's_order": {"agree": 1, "disagree": 0, "too_close_to_tell": 2}, "mean_difference": 58.3, "mean_absolute_difference_as_percent_of_the_mean_size": 12.1, "mean_absolute_difference_in_changes_between_members_as_percent_of_their_mean_size": 33.3}, "optB88-vdW against rev-vdW-DF2": {"on_each_member's_sign": {"agree": 3, "disagree": 0}, "on_each_pair's_order": {"agree": 2, "disagree": 0, "too_close_to_tell": 1}, "mean_difference": 8.33, "mean_absolute_difference_as_percent_of_the_mean_size": 1.7, "mean_absolute_difference_in_changes_between_members_as_percent_of_their_mean_size": 33.3}, "RPBE against rev-vdW-DF2": {"on_each_member's_sign": {"agree": 3, "disagree": 0}, "on_each_pair's_order": {"agree": 0, "disagree": 0, "too_close_to_tell": 3}, "mean_absolute_difference_as_percent_of_the_mean_size": 10.4, "mean_absolute_difference_in_changes_between_members_as_percent_of_their_mean_size": 100.0}}}, {"quantity": "the lowest temperature at which the precursor by itself goes on depositing if its carbon can also become graphite with no barrier, in K", "methods_and_checks": ["Our own mean-field simulations of thermal ALD on one face of the film, every 25 °C from 50 to 650 °C, with rate constants from plane-wave DFT: rev-vdW-DF2's structures and vibrations, and each functional's single points. Doses are 10 Pa of the precursor for 2 s and 100 Pa of each co-reactant for 10 s. optB88-vdW is close kin to rev-vdW-DF2, and RPBE has no dispersion, which can give a molecule a false barrier to landing. The model has only the film's own surface and buries free carbon only where a quantity says so, so it can miss the decomposition that ends a real window. It assumes that by-products never return, so that an uphill cycle can run, that a dose of Si or B limits itself, and that just one layer of a compound film can react in a cycle, and mixes freely. It also assumes that H and a co-reactant's own species don't crowd the precursor's, though in DFT's layers they do. Many windows rest on that, so a note gives rev-vdW-DF2's value with shared crowding where it differs. Each cycle has its own list of steps, whose choice can change a carbon-bearing precursor's growth hundreds of times, and decide whether there is any. A full layer can jam, since a step's products need their whole size in it, which can give a false lack of growth. Growth counts as the film's where it's near its composition, the precursor doesn't go on depositing with its residues, and no one foreign solid stays favoured, with over one atom a nm² of its foreign elements on the face, through all the doses (in unlimited growth, the precursor's) of the last cycle, or of most of the last ones where they swing. One usually is after some dose, so a real film may be impure. Growth doesn't count as self-limited where a longer dose of the precursor, or of a co-reactant with Al or Zn, was found to raise the deposit steeply, to several layers. All four functionals put every checked deposition from a halide, a carbonyl or RuO4 too far uphill, by about half of its enthalpy's mean size, so a lack of growth, or etching, may be false even where they agree. This model missed our pass mark against published processes (70% of each outcome right, and temperatures within 50 K, better than guessing their median and 75% in order). So did an earlier version, whose cases guided its changes. It ran at its own doses, on flat faces, and is fitted to no case, but wasn't built blind to any. Growth counted, self-limited or not, at any temperature that the paper tried, unless one foreign solid stayed favoured. The figures are rev-vdW-DF2's. Its new cases are too few for a pass. Of 6 processes that grew the metal, it grew it in 3, but all of those are just old cases with one more dose. In 6 that grew an oxide or a nitride, it grew no metal, but nothing else either. For 7 precursors, its temperatures of decomposition were a mean 219 K from the published ones (42% of the absolute temperature; +162 K with its sign), or 120 K (23%; +40 K) if their carbon can become graphite, against 85 K for guessing their median. Many of the published ones are only upper bounds, and one is disputed. On the old cases, which are no test of the changes, it grew the metal in 19 of the 24 that did (RPBE in 4, and rev-vdW-DF2 in 2 if every adsorbate crowds every other), and wrongly in 3 of the 11 that didn't. It was off by 78 K (16%; +58 K) in 18 lowest reported temperatures of growth, against 47 K for guessing, and by 267 K (50%; +255 K) in 8 of decomposition, or 126 K (24%; +37 K) with graphite, against 86 K. Temperatures outside 50 to 650 °C count as those ends, and without graphite 9 of the 15 precursors didn't decompose below 650 °C. Most of the processes that grew the metal burn the ligands of Ru, Rh or Ir, and none confirms the model's growth from a chloride, or of a silicide or an aluminide. The model also missed our pass mark on published processes for Co, Cu, Ni, Pt, W and four nitrides, with no silicide or aluminide among them. They were listed beforehand, but the model was then changed after runs on closely related cycles, and a few weren't calculated. In rev-vdW-DF2 it grew the metal in 13 of 15 that did (7 if every adsorbate crowds every other, and 4 in RPBE), though two of those were only a Cu precursor's own decomposition. The count stayed at 13 until more of nitrogen's steps were added, which made it 14, but that came after these results had been seen, so the gain is no test. It grew the metal in just 2 of 12 more that had been set aside as poorer tests. It grew a conducting nitride in 2 of 10 that did, and only from 450 °C. Of 28 that gave an oxide, another nitride or nothing, it wrongly grew the conductor in 11 (4 with that crowding), and nothing in 14. With O₂ or O₃ as the only co-reactant, all 12 processes of Co, Cu, Ni and W really gave oxides, but it gave the metal in 7. It was off by a mean 122 K (23% of the absolute temperature; +89 K with its sign) in 11 lowest reported temperatures of growth, most of all on the nitrides, against 79 K for guessing their median. In 11 temperatures of decomposition, many only bounds and none on Cu or Ni, it was off by 264 K (51%; +264 K), or 135 K (26%; +84 K) with graphite, against 66 K. Those figures count as 650 °C the 2 that didn't grow below that, and the 7 that didn't decompose (1 with graphite)."], "members": [{"member": "Rh(100)", "note": "Its outcome depends on steps whose tops weren't found. The precursor's carbon has no sink in the model's main runs, so any that stays shuts the face, and limits the growth by assumption. A lack of deposition by the precursor alone, or a window's upper end, is therefore no sign that it's stable. Only bare C atoms and chains become graphite, so any other fragments can jam the face, and delay that by over 100 K. RhCl3 (which is assumed to be as volatile as RhI3) leaves as fast as its vapour pressure in the model allows at 475 to 575 °C in rev-vdW-DF2; 550 to 650 °C in r²SCAN+rVV10; 525 to 650 °C in optB88-vdW. That rate is an upper bound, and the pressure can be several powers of ten off, so any etching, onset or end of growth there is unsure.", "rev-vdW-DF2": 473.0, "r²SCAN+rVV10": 548.0, "optB88-vdW": 473.0, "RPBE": 448.0}, {"member": "Rh(111)", "note": "Its outcome depends on steps whose tops weren't found. The precursor's carbon has no sink in the model's main runs, so any that stays shuts the face, and limits the growth by assumption. A lack of deposition by the precursor alone, or a window's upper end, is therefore no sign that it's stable. In the other limit, if its carbon can also become graphite with no barrier, which may be too easy, the precursor alone first goes on depositing at 250 °C in rev-vdW-DF2. Only bare C atoms and chains become graphite, so any other fragments can jam the face, and delay that by over 100 K. RhCl3 (which is assumed to be as volatile as RhI3) leaves as fast as its vapour pressure in the model allows at 475 to 650 °C in rev-vdW-DF2; 550 to 650 °C in r²SCAN+rVV10; 525 to 650 °C in optB88-vdW. That rate is an upper bound, and the pressure can be several powers of ten off, so any etching, onset or end of growth there is unsure.", "rev-vdW-DF2": 523.0, "r²SCAN+rVV10": 573.0, "optB88-vdW": 523.0, "RPBE": 423.0}, {"member": "Rh(211)", "note": "In the model all sites are alike, and each fragment and top has the best place that was found, so on this face every site can act as the step's edge, and the terraces have no paths of their own. The precursor's carbon has no sink in the model's main runs, so any that stays shuts the face, and limits the growth by assumption. A lack of deposition by the precursor alone, or a window's upper end, is therefore no sign that it's stable. Only bare C atoms and chains become graphite, so any other fragments can jam the face, and delay that by over 100 K. RhCl3 (which is assumed to be as volatile as RhI3) leaves as fast as its vapour pressure in the model allows at 475 to 575 °C in rev-vdW-DF2; 550 to 650 °C in r²SCAN+rVV10; 525 to 650 °C in optB88-vdW. That rate is an upper bound, and the pressure can be several powers of ten off, so any etching, onset or end of growth there is unsure.", "rev-vdW-DF2": 448.0, "r²SCAN+rVV10": 498.0, "optB88-vdW": 473.0, "RPBE": 423.0}], "agreement": {"margin": 25.0, "all methods but RPBE": {"on_each_member's_sign": {"agree": 3, "disagree": 0}, "on_each_pair's_order": {"agree": 1, "disagree": 0, "too_close_to_tell": 2}}, "all methods": {"on_each_member's_sign": {"agree": 3, "disagree": 0}, "on_each_pair's_order": {"agree": 0, "disagree": 0, "too_close_to_tell": 3}}, "r²SCAN+rVV10 against rev-vdW-DF2": {"on_each_member's_sign": {"agree": 3, "disagree": 0}, "on_each_pair's_order": {"agree": 1, "disagree": 0, "too_close_to_tell": 2}, "mean_difference": 58.3, "mean_absolute_difference_as_percent_of_the_mean_size": 12.1, "mean_absolute_difference_in_changes_between_members_as_percent_of_their_mean_size": 33.3}, "optB88-vdW against rev-vdW-DF2": {"on_each_member's_sign": {"agree": 3, "disagree": 0}, "on_each_pair's_order": {"agree": 2, "disagree": 0, "too_close_to_tell": 1}, "mean_difference": 8.33, "mean_absolute_difference_as_percent_of_the_mean_size": 1.7, "mean_absolute_difference_in_changes_between_members_as_percent_of_their_mean_size": 33.3}, "RPBE against rev-vdW-DF2": {"on_each_member's_sign": {"agree": 3, "disagree": 0}, "on_each_pair's_order": {"agree": 0, "disagree": 0, "too_close_to_tell": 3}, "mean_absolute_difference_as_percent_of_the_mean_size": 10.4, "mean_absolute_difference_in_changes_between_members_as_percent_of_their_mean_size": 100.0}}}, {"quantity": "the width of the film's window of self-limited growth up to 400 °C, in K (25 for each temperature in it)", "methods_and_checks": ["Our own mean-field simulations of thermal ALD on one face of the film, every 25 °C from 50 to 650 °C, with rate constants from plane-wave DFT: rev-vdW-DF2's structures and vibrations, and each functional's single points. Doses are 10 Pa of the precursor for 2 s and 100 Pa of each co-reactant for 10 s. optB88-vdW is close kin to rev-vdW-DF2, and RPBE has no dispersion, which can give a molecule a false barrier to landing. The model has only the film's own surface and buries free carbon only where a quantity says so, so it can miss the decomposition that ends a real window. It assumes that by-products never return, so that an uphill cycle can run, that a dose of Si or B limits itself, and that just one layer of a compound film can react in a cycle, and mixes freely. It also assumes that H and a co-reactant's own species don't crowd the precursor's, though in DFT's layers they do. Many windows rest on that, so a note gives rev-vdW-DF2's value with shared crowding where it differs. Each cycle has its own list of steps, whose choice can change a carbon-bearing precursor's growth hundreds of times, and decide whether there is any. A full layer can jam, since a step's products need their whole size in it, which can give a false lack of growth. Growth counts as the film's where it's near its composition, the precursor doesn't go on depositing with its residues, and no one foreign solid stays favoured, with over one atom a nm² of its foreign elements on the face, through all the doses (in unlimited growth, the precursor's) of the last cycle, or of most of the last ones where they swing. One usually is after some dose, so a real film may be impure. Growth doesn't count as self-limited where a longer dose of the precursor, or of a co-reactant with Al or Zn, was found to raise the deposit steeply, to several layers. All four functionals put every checked deposition from a halide, a carbonyl or RuO4 too far uphill, by about half of its enthalpy's mean size, so a lack of growth, or etching, may be false even where they agree. This model missed our pass mark against published processes (70% of each outcome right, and temperatures within 50 K, better than guessing their median and 75% in order). So did an earlier version, whose cases guided its changes. It ran at its own doses, on flat faces, and is fitted to no case, but wasn't built blind to any. Growth counted, self-limited or not, at any temperature that the paper tried, unless one foreign solid stayed favoured. The figures are rev-vdW-DF2's. Its new cases are too few for a pass. Of 6 processes that grew the metal, it grew it in 3, but all of those are just old cases with one more dose. In 6 that grew an oxide or a nitride, it grew no metal, but nothing else either. For 7 precursors, its temperatures of decomposition were a mean 219 K from the published ones (42% of the absolute temperature; +162 K with its sign), or 120 K (23%; +40 K) if their carbon can become graphite, against 85 K for guessing their median. Many of the published ones are only upper bounds, and one is disputed. On the old cases, which are no test of the changes, it grew the metal in 19 of the 24 that did (RPBE in 4, and rev-vdW-DF2 in 2 if every adsorbate crowds every other), and wrongly in 3 of the 11 that didn't. It was off by 78 K (16%; +58 K) in 18 lowest reported temperatures of growth, against 47 K for guessing, and by 267 K (50%; +255 K) in 8 of decomposition, or 126 K (24%; +37 K) with graphite, against 86 K. Temperatures outside 50 to 650 °C count as those ends, and without graphite 9 of the 15 precursors didn't decompose below 650 °C. Most of the processes that grew the metal burn the ligands of Ru, Rh or Ir, and none confirms the model's growth from a chloride, or of a silicide or an aluminide. The model also missed our pass mark on published processes for Co, Cu, Ni, Pt, W and four nitrides, with no silicide or aluminide among them. They were listed beforehand, but the model was then changed after runs on closely related cycles, and a few weren't calculated. In rev-vdW-DF2 it grew the metal in 13 of 15 that did (7 if every adsorbate crowds every other, and 4 in RPBE), though two of those were only a Cu precursor's own decomposition. The count stayed at 13 until more of nitrogen's steps were added, which made it 14, but that came after these results had been seen, so the gain is no test. It grew the metal in just 2 of 12 more that had been set aside as poorer tests. It grew a conducting nitride in 2 of 10 that did, and only from 450 °C. Of 28 that gave an oxide, another nitride or nothing, it wrongly grew the conductor in 11 (4 with that crowding), and nothing in 14. With O₂ or O₃ as the only co-reactant, all 12 processes of Co, Cu, Ni and W really gave oxides, but it gave the metal in 7. It was off by a mean 122 K (23% of the absolute temperature; +89 K with its sign) in 11 lowest reported temperatures of growth, most of all on the nitrides, against 79 K for guessing their median. In 11 temperatures of decomposition, many only bounds and none on Cu or Ni, it was off by 264 K (51%; +264 K), or 135 K (26%; +84 K) with graphite, against 66 K. Those figures count as 650 °C the 2 that didn't grow below that, and the 7 that didn't decompose (1 with graphite)."], "members": [{"member": "Rh(100)", "note": "With shared crowding, 0 K. Its outcome depends on steps whose tops weren't found. The precursor's carbon has no sink in the model's main runs, so any that stays shuts the face, and limits the growth by assumption. A lack of deposition by the precursor alone, or a window's upper end, is therefore no sign that it's stable. Only bare C atoms and chains become graphite, so any other fragments can jam the face, and delay that by over 100 K. RhCl3 (which is assumed to be as volatile as RhI3) leaves as fast as its vapour pressure in the model allows at 475 to 575 °C in rev-vdW-DF2; 550 to 650 °C in r²SCAN+rVV10; 525 to 650 °C in optB88-vdW. That rate is an upper bound, and the pressure can be several powers of ten off, so any etching, onset or end of growth there is unsure. Near or below the simulated amounts of N*, DFT's layers rebuild the face or react, so their saturation is unsure, and a real face may go on reacting.", "RPBE": 0.0}, {"member": "Rh(111)", "note": "Its outcome depends on steps whose tops weren't found. The precursor's carbon has no sink in the model's main runs, so any that stays shuts the face, and limits the growth by assumption. A lack of deposition by the precursor alone, or a window's upper end, is therefore no sign that it's stable. In the other limit, if its carbon can also become graphite with no barrier, which may be too easy, the precursor alone first goes on depositing at 250 °C in rev-vdW-DF2. Only bare C atoms and chains become graphite, so any other fragments can jam the face, and delay that by over 100 K. RhCl3 (which is assumed to be as volatile as RhI3) leaves as fast as its vapour pressure in the model allows at 475 to 650 °C in rev-vdW-DF2; 550 to 650 °C in r²SCAN+rVV10; 525 to 650 °C in optB88-vdW. That rate is an upper bound, and the pressure can be several powers of ten off, so any etching, onset or end of growth there is unsure. At 250 °C in rev-vdW-DF2; 275 °C in r²SCAN+rVV10; 250 °C in optB88-vdW the face grows under a layer of RhCl3*, whose volatility is assumed and whose size is rough, so that growth may be false.", "rev-vdW-DF2": 0.0, "optB88-vdW": 0.0, "RPBE": 0.0}, {"member": "Rh(211)", "note": "With shared crowding, 0 K. In the model all sites are alike, and each fragment and top has the best place that was found, so on this face every site can act as the step's edge, and the terraces have no paths of their own. The precursor's carbon has no sink in the model's main runs, so any that stays shuts the face, and limits the growth by assumption. A lack of deposition by the precursor alone, or a window's upper end, is therefore no sign that it's stable. Only bare C atoms and chains become graphite, so any other fragments can jam the face, and delay that by over 100 K. RhCl3 (which is assumed to be as volatile as RhI3) leaves as fast as its vapour pressure in the model allows at 475 to 575 °C in rev-vdW-DF2; 550 to 650 °C in r²SCAN+rVV10; 525 to 650 °C in optB88-vdW. That rate is an upper bound, and the pressure can be several powers of ten off, so any etching, onset or end of growth there is unsure.", "RPBE": 0.0}]}]}